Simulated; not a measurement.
{"property": "segregation of a dopant, solute or vacancy to a planar fault", "host": "RuAl", "host_structure": "B2", "fault": "antiphase boundary on (1 1 2), with a shift of 1/2[1 1 -1]", "guest": "Sc on a site of Ru", "series": ["Guests on sites of Ru at the antiphase boundary on (1 1 2), with a shift of 1/2[1 1 -1] in B2 RuAl"], "definition": "A segregation energy is that of the cell with the guest at a site, less that with it at the reference, 11.6 Å from the fault's middle. A negative one means that the fault binds the guest. As the clean fault relaxed, its two sides moved 0.5 Å sideways from the ideal structure's.", "method": "r²SCAN, with plane waves and PAW, in a fixed periodic cell of 160 sites, in which the faults lie 24 Å apart and the guest 8.4 Å from its images. The learned potential PET-MAD, which knows no charge, relaxed 15 starts, with the guest or its neighbours pushed off each site. r²SCAN relaxed every atom, from each ideal site, keeping each start's symmetry. The plane waves faded out smoothly about a cutoff of 450 eV, with Gaussian smearing of 0.2 eV, and energies are taken to zero width. It was relaxed on 3×3×1 k-points, and its energy is on 9×7×2. The DFT code's search for lower electronic states ran on each final structure, on the coarser mesh, and included magnetic ones. PBEsol and RPBE repeated the main sites as single points on r²SCAN's structures, at 360 and 360 eV. The structures were scaled by 0.998 for PBEsol and 1.013 for RPBE, which brings the pure host to that functional's own volume. There is no spin–orbit coupling, and no vibration or temperature. Neighbours are listed out to 3.15 Å, or to 1.22 times the nearest one's distance if that is more.", "known_errors": "These segregation energies haven't been checked against measurements. Wider or longer cells, or denser k-meshes, moved the energies of ten substitutional solutes in nonmagnetic elemental metals by 0.005 eV (5%) on average, and at most by 0.02. Larger cells weren't tried in compounds. A search with three times the starts and no symmetry changed one of 13 cases drawn at random, none of them an interstitial, by over 0.01 eV. That was Ni in TiN, by 0.06, which can leave its site in several directions. A metal's expansion is an estimate, corrected by the finer mesh's stress and a guessed stiffness, and can differ by 0.05 Å from its relaxed structure's.", "segregation_energy_on_the_site_nearest_the_fault's_middle_eV": {"r2SCAN": -0.851, "PBEsol": -0.832, "RPBE": -0.74}, "agreement": "The methods agree on the sign. They span 0.111, or 14% of their mean size.", "sites": [{"height_ang": -0.59, "segregation_energy_eV": {"r2SCAN": -0.851, "PBEsol": -0.832, "RPBE": -0.74}, "r2SCAN": {"without_the_guest": {"neighbours_ang": "2 Ru at 2.499, 1 Al at 2.580, 1 Al at 2.591, 1 Al at 2.643, 2 Al at 2.650, 1 Ru at 2.697, 2 Ru at 2.894, 1 Al at 2.903, 1 Ru at 2.975", "bader_charge_e": -1.26}, "neighbours_ang": "2 Ru at 2.558, 1 Ru at 2.599, 1 Al at 2.714, 1 Al at 2.736, 2 Al at 2.782, 1 Al at 2.888, 1 Al at 2.925, 1 Ru at 2.927, 2 Ru at 3.053, 2 Al at 3.108", "move_off_the_site_ang": 0.22, "bader_charge_e": 1.41, "segregation_on_the_coarser_mesh_eV": -0.82}}, {"height_ang": -1.69, "segregation_energy_eV": {"r2SCAN": 0.341, "PBEsol": 0.314, "RPBE": 0.339}, "r2SCAN": {"without_the_guest": {"neighbours_ang": "2 Al at 2.511, 1 Al at 2.589, 1 Al at 2.594, 2 Al at 2.648, 1 Ru at 2.697, 1 Al at 2.722, 1 Al at 2.814, 2 Ru at 2.894, 1 Ru at 3.060, 2 Ru at 3.076", "bader_charge_e": -2.3}, "neighbours_ang": "1 Al at 2.675, 1 Ru at 2.709, 2 Al at 2.731, 2 Al at 2.753, 1 Ru at 2.759, 2 Al at 2.797, 2 Ru at 2.905, 2 Ru at 2.954, 1 Al at 3.137", "move_off_the_site_ang": 0.21, "bader_charge_e": 1.4, "segregation_on_the_coarser_mesh_eV": 0.349}}, {"height_ang": -3.02, "segregation_energy_eV": {"r2SCAN": 0.464}, "r2SCAN": {"without_the_guest": {"neighbours_ang": "1 Al at 2.486, 2 Al at 2.516, 1 Al at 2.580, 3 Al at 2.590, 1 Al at 2.602, 1 Ru at 2.975, 2 Ru at 2.997, 1 Ru at 3.002, 2 Ru at 3.076", "bader_charge_e": -2.39}, "neighbours_ang": "2 Al at 2.704, 1 Al at 2.713, 3 Al at 2.738, 1 Al at 2.745, 1 Al at 2.756, 3 Ru at 2.837, 1 Ru at 2.972, 2 Ru at 3.085", "move_off_the_site_ang": 0.09, "bader_charge_e": 1.37, "segregation_on_the_coarser_mesh_eV": 0.479}}, {"height_ang": -10.35, "segregation_energy_eV": {"r2SCAN": -0.008}, "r2SCAN": {"without_the_guest": {"neighbours_ang": "8 Al at 2.583, 6 Ru at 2.983", "bader_charge_e": -2.12}, "neighbours_ang": "2 Al at 2.736, 4 Al at 2.763, 2 Al at 2.776, 3 Ru at 2.885, 3 Ru at 2.893", "move_off_the_site_ang": 0.01, "bader_charge_e": 1.4, "segregation_on_the_coarser_mesh_eV": -0.001}}, {"height_ang": -11.57, "role": "the reference", "stands_at_eV": 0.0, "r2SCAN": {"without_the_guest": {"neighbours_ang": "8 Al at 2.583, 6 Ru at 2.983", "bader_charge_e": -2.12}, "neighbours_ang": "2 Al at 2.736, 4 Al at 2.762, 2 Al at 2.779, 3 Ru at 2.888, 3 Ru at 2.891", "move_off_the_site_ang": 0.0, "bader_charge_e": 1.4}}], "relaxation_volume_at_the_reference_from_the_cell's_pressure_r2SCAN_ang3": 8.8, "clean_fault_r2SCAN": {"energy_mJ_per_m2": 942, "expansion_along_the_normal_ang": 0.1, "volume_for_each_site_ang3": 13.33}, "perfect_crystal_r2SCAN": {"space_group": "Pm-3m (221)", "unstrained_cell_to_which_the_indices_refer": {"a_ang": 2.983, "b_ang": 2.983, "c_ang": 2.983, "alpha": 90.0, "beta": 90.0, "gamma": 90.0}, "bulk_modulus_at_fixed_shape_and_sites_GPa": 220}, "structures_r2SCAN": {"about": "The atoms are those nearest the guest, in Å from it, with z along the fault's normal.", "cell_ang": [[8.438, 0.0, 0.0], [0.0, 10.334, 0.0], [0.0, -1.344, 24.459]], "at_a_height_of_-0.59_ang": ["Sc 0.000 0.000 0.000", "Ru 2.164 0.686 1.178", "Ru -2.164 0.686 1.178", "Ru 0.000 -1.096 2.356", "Al 0.000 -2.709 -0.171", "Al 0.000 2.722 -0.277", "Al 2.198 -0.804 -1.504", "Al -2.198 -0.804 -1.504", "Al 0.000 1.043 -2.693", "Al 0.000 1.524 2.497", "Ru 0.000 -1.562 -2.475", "Ru 2.122 1.789 -1.270", "Ru -2.122 1.789 -1.270", "Al 2.099 -1.918 1.254", "Al -2.099 -1.918 1.254", "Al 2.090 3.239 1.261", "Al -2.090 3.239 1.261", "Ru 2.124 -3.385 -1.263", "Ru -2.124 -3.385 -1.263", "Al 2.114 -0.252 3.646", "Al -2.114 -0.252 3.646", "Ru 4.219 0.103 -0.182", "Ru 2.106 0.147 -3.833", "Ru -2.106 0.147 -3.833", "Ru 0.000 3.594 -2.596", "Al 0.000 -3.662 2.506", "Ru 0.000 4.135 2.310"], "at_the_reference": ["Sc 0.000 0.000 0.000", "Al 0.000 2.735 -0.004", "Al 0.000 -2.736 -0.002", "Al -2.252 0.926 1.303", "Al -2.251 -0.923 -1.308", "Al 2.252 0.926 1.303", "Al 2.251 -0.923 -1.308", "Al 0.000 0.928 -2.619", "Al 0.000 -0.928 2.621", "Ru 0.000 1.659 2.361", "Ru -2.042 -1.666 1.185", "Ru 2.042 -1.666 1.185", "Ru 0.000 -1.659 -2.367", "Ru -2.042 1.667 -1.188", "Ru 2.042 1.667 -1.188", "Ru 4.219 -0.002 -0.001", "Ru -2.115 3.460 1.225", "Ru -2.115 -3.458 -1.230", "Ru 2.115 3.460 1.225", "Ru 2.115 -3.458 -1.230", "Ru 0.000 -3.460 2.449", "Ru -2.117 0.004 3.674", "Ru 2.117 0.004 3.674", "Ru 0.000 3.461 -2.453", "Ru -2.117 0.000 -3.680", "Ru 2.117 0.000 -3.680"]}, "run_times": ["r²SCAN relaxation of the perfect crystal, in the DFT code (2 atoms): 15 s on 8 vCPUs (AMD EPYC).", "a search of a boundary's structures on the learned potential PET-MAD (40 atoms): 31 s on 16 vCPUs (Intel Xeon).", "r²SCAN relaxation of a fault, with single points of it and of the perfect crystal, in the DFT code (40 atoms): 887 s on 16 vCPUs (AMD EPYC).", "a search of a guest's sites and forms on the learned potential PET-MAD (160 atoms): 49 s on 16 vCPUs (AMD EPYC).", "r²SCAN runs of the wide cell without a guest, in the DFT code, 2 runs (160 atoms): 177 to 278 s each on 16 vCPUs (AMD EPYC, AMD EPYC 9R45).", "r²SCAN relaxation and single point of a guest at one site, in the DFT code, 5 runs (160 atoms): 1,623 to 3,619 s each on 16 vCPUs (Intel Xeon, Intel Xeon 6975P-C, Intel Xeon Platinum 8375C, Intel Xeon Platinum 8488C).", "PBEsol search for the perfect crystal's volume, in the DFT code (2 atoms): 6 s on 8 vCPUs (AMD EPYC).", "PBEsol single points on r²SCAN's structures, in the DFT code, 3 runs (160 atoms): 637 to 724 s each on 16 vCPUs (Intel Xeon 6975P-C).", "RPBE search for the perfect crystal's volume, in the DFT code (2 atoms): 9 s on 8 vCPUs (AMD EPYC).", "RPBE single points on r²SCAN's structures, in the DFT code, 3 runs (160 atoms): 641 to 911 s each on 16 vCPUs (Intel Xeon 6975P-C, Intel Xeon Platinum 8488C)."]}